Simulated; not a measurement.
{"formula": "Ba9SrTi10O30", "space_group": "P4", "property": "relaxed structure and ground state", "method": {"name": "r²SCAN", "program": "dft", "in_general": "The crystal is relaxed with density functional theory in a plane-wave PAW code, using r²SCAN, a meta-GGA functional, with spin. DFT starts from a learned potential's guess (PET-MAD or PET-OMat) where that lies near the starting structure, and from the starting structure too where the guess goes far. A few collinear magnetic orders are tried wherever a moment survives, and the relaxation keeps the starting symmetry unless such an order lowers it. All this is at 0 K, for perfectly ordered crystals, without zero-point energy, spin–orbit coupling, a Hubbard U or long-range dispersion forces.", "caveats": ["The real crystal has Ba and Sr at random. This is an ordered model of it, in a supercell of ten formula units."]}, "values": {"volume_Å3_per_atom": 12.87, "density_g_per_cm3": 5.89, "formation_energy_eV_per_atom": -3.409, "cohesive_energy_eV_per_atom": 6.45, "band_gap_eV": 2.23, "magnetic_order": "none"}, "structure": {"cell": {"a": 8.867, "c": 8.185}, "sites": [["Ba", "1a", 0, 0, 0], ["Ba", "4d", 0.1995, 0.4007, -0.0005], ["Ba", "4d", 0.1997, 0.4004, 0.5], ["Sr", "1a", 0, 0, 0.4918], ["Ti", "1b", 0.5, 0.5, 0.2413], ["Ti", "1b", 0.5, 0.5, 0.7406], ["Ti", "4d", 0.0998, 0.7012, 0.2426], ["Ti", "4d", 0.0993, 0.7022, 0.7392], ["O", "1b", 0.5, 0.5, 0.0179], ["O", "1b", 0.5, 0.5, 0.5176], ["O", "2c", 0, 0.5, 0.2615], ["O", "2c", 0, 0.5, 0.7578], ["O", "4d", 0.0986, 0.1975, 0.264], ["O", "4d", 0.0991, 0.1988, 0.7591], ["O", "4d", 0.0995, 0.7012, 0.0191], ["O", "4d", 0.0988, 0.7052, 0.5167], ["O", "4d", 0.3003, 0.6011, 0.2606], ["O", "4d", 0.3, 0.6011, 0.7593]], "relaxed_in": "r²SCAN", "starting_structure": "a guess, made by putting Sr on some of the Ba sites of a supercell of BaTiO3", "before_relaxation": {"space_group": "P4", "cell": {"a": 8.901, "c": 8.027}, "sites": [["Ba", "1a", 0, 0, 0], ["Ba", "4d", 0.2, 0.4, 0], ["Ba", "4d", 0.2, 0.4, 0.5], ["Sr", "1a", 0, 0, 0.5], ["Ti", "1b", 0.5, 0.5, 0.239], ["Ti", "1b", 0.5, 0.5, 0.739], ["Ti", "4d", 0.1, 0.7, 0.239], ["Ti", "4d", 0.1, 0.7, 0.739], ["O", "1b", 0.5, 0.5, 0.0105], ["O", "1b", 0.5, 0.5, 0.5105], ["O", "2c", 0, 0.5, 0.256], ["O", "2c", 0, 0.5, 0.756], ["O", "4d", 0.1, 0.2, 0.256], ["O", "4d", 0.1, 0.2, 0.756], ["O", "4d", 0.1, 0.7, 0.0105], ["O", "4d", 0.1, 0.7, 0.5105], ["O", "4d", 0.3, 0.6, 0.256], ["O", "4d", 0.3, 0.6, 0.756]]}}, "notes_on_the_results": {"notes": ["Relaxed Ba₉SrTi₁₀O₃₀: space group P4, 50 atoms in the primitive cell, 12.87 Å³ per atom, 5.89 g/cm³", "Neighbours: Ba1, Ba2 and Ba3 have 12 O at 2.78 to 2.96 Å [BaO₁₂ cuboctahedron]. Sr has 12 O (4 at 2.70, 4 at 2.76 and 4 at 2.94 Å) [SrO₁₂ cuboctahedron]. Ti1, Ti2, Ti3 and Ti4 have 6 O (5 at 1.82 to 2.00 and 1 at 2.24 to 2.29 Å) [TiO₆ octahedron, uneven bonds, angles 84 to 95°]. O1, O2 and O7 have 2 Ti (1 at 1.83 and 1 at 2.26 to 2.29 Å) (180° apart) and 4 Ba at 2.80 to 2.82 Å. O3, O4, O9 and O10 have 2 Ti at 1.99 to 2.00 Å (171° apart) and 4 Ba at 2.78 to 2.92 Å. O5 and O6 have 2 Ti at 1.97 to 1.98 Å (170 to 171° apart), 1 Sr at 2.70 to 2.94 Å and 3 Ba at 2.79 to 2.96 Å. O8 has 2 Ti at 1.82 and 2.24 Å (178° apart), 1 Sr at 2.76 Å and 3 Ba (2 at 2.81 and 1 at 2.85 Å). The shortest Ba–Ti distance is 3.42 Å, Sr–Ti 3.44 Å, Ti–Ti 3.94 Å, Ba–Ba 3.95 Å and Ba–Sr 3.97 Å.", "Formation energy: −3.409 eV per atom, from bcc Ba (space group Im-3m), fcc Sr (space group Fm-3m, ferromagnetic in r²SCAN, unlike the real metal; the moments lower it by about 8 meV per atom), ω-Ti (space group P6/mmm, lower in r²SCAN than its usual form) and O₂ molecules.", "Magnetism: no moments survive from a start with parallel spins.", "Band gap (r²SCAN): 2.23 eV. Whether it is direct is left open, since the calculated cell is nearly 10 copies of a smaller one, whose bands it folds together."]}, "run_times": {"this_calculation": ["The learned potential PET-MAD, first guess at the structure, which DFT may not use (50 atoms): 13 s on 4 vCPUs (AMD EPYC).", "r²SCAN single point, 2 runs (50 atoms): 32 s (54 k-points) and 43 s (3×3×3 k-mesh, spin-polarised) on 16 vCPUs (AMD EPYC).", "r²SCAN relaxation (50 atoms, 3×3×3 k-mesh, 7 steps): 86 s on 16 vCPUs (AMD EPYC).", "r²SCAN single point with band energies, 5 runs (50 atoms, 3×3×3 k-mesh): from 21 s (bands at 6 k-points) to 46 s (bands at 31 k-points) on 16 vCPUs (AMD EPYC), summing to 3.0 min.", "Together these used 92 vCPU-minutes."]}}